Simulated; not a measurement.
{"material": "Pm-3n V₃Sb(100) on Fd-3m C(100)", "family": "metals on semiconductors and insulators", "design": {"substrate": "C", "film": "V3Sb", "fit": 1}, "method": "One abrupt interface between two stoichiometric slabs in vacuum, at 0 K, with the film strained to the substrate. Indices are on the axes of each space group's standard setting. Each crystal was relaxed beforehand in r²SCAN+rVV10 in VASP. The learned potential PET-MAD ranked its faces and endings, and with D3 chose the arrangement, and but for magnetic metals and some other magnets set the film's thinning and inner displacements and each slab's far face, which DFT holds as they are. r²SCAN+rVV10 in our DFT code (PAW, 480 eV, dipole correction) relaxed up to 6 Å on each side of the interface, and the same atoms of each slab alone, for up to three pairs of endings. The values are those of the pair with the highest work of separation less the cost of its two cuts, which is the potential's less what the bare slabs gain in DFT. Band edges are those of the unstrained bulk crystals in HSE06, plus any spin–orbit shift from r²SCAN in VASP, lined up by the atoms' potentials in each slab's middle, and followed to the interface along any field there.", "check_against_measurements": {"summary": "The barriers were compared with published measurements on 249 pairs, whatever face was measured and with a pair's two barriers related by its measured gap, and were 0.45 eV off for electrons and 0.53 for holes (root mean square), with the largest misses on wide gaps. Their differences between two substrates under one metal beat predicting none, though for electrons only narrowly without the gaps of over 5 eV, but those between two metals on one substrate didn't: they were 0.44 eV off against 0.38, though 70% of those measured at 0.2 eV or more had the right sign. The works were compared with those of 62 pairs, mostly from liquid drops on ceramics or glass and then raised by 28% (the median by which the solid metals' calculated surface energies exceed their liquids' measured surface tensions), and were 0.76 J/m² too high on average, most of all on nitrides, SiC and diamond, and their differences were worse than predicting none (1.04 against 0.54 J/m²). The dipole is unchecked. Where two metals' barriers were calculated to differ by 0.65 eV or more, the measured difference was typically a third of that, so a ranking of metals is the calculation's, and may not hold in real contacts. The 25 electron barriers that were calculated at 0.6 eV or less, with 1.5 eV or more for holes, were 0.5 eV too low on average. About a fifth of the library was added after this comparison: most of its magnets, ordered alloys and semimetals, every crystal of over 24 atoms, and those with Pr, Nd or a noble gas. Eleven electron barriers with those metals, seven of them Cr's, were then 0.77 eV off, or 0.43 without Cr on BN, which was 2.2 eV too low. Three more were stopped unfinished.", "properties": {"electron barrier": {"bar": "missed, with an error in a change of substrate of 0.63 eV, against a bar of 0.40 and 1.31 for predicting no change", "least_change_taken_as_resolved": "0.65 eV"}, "hole barrier": {"bar": "missed, with an error in a change of substrate of 0.80 eV, against a bar of 0.40 and 1.71 for predicting no change", "least_change_taken_as_resolved": "0.8 eV"}}, "failed": {"a barrier's change between two metals on one substrate": "an error of 0.44 eV, against a bar of 0.40 and 0.38 for predicting no change", "work of separation": "an error in a change of 1.04 J/m², against a bar of 0.45 and 0.54 for predicting no change"}}, "known_limit": "Against measurements of liquid metals on crystals with a gap, this method's works of separation did worse than predicting no change. They are those of ideal, clean faces, and can be many times the measured ones, above all on diamond, SiC and nitrides. Our DFT code often warns that a k-mesh, which is shifted off Γ, lacks the crystal's symmetry. For 107 bulk crystals with that warning, the HSE06 gaps were within 0.1 eV of VASP's. Its effect on the slabs is untested.", "warnings": ["Nothing tests how far the two crystals would react in time, or whether this interface could be grown. Other faces, endings or oxygen contents can give very different values."], "caution": "Some of these results are doubtful; see the notes after them.", "substrate": {"formula": "C", "space_group": "Fd-3m", "lattice_lengths_A": [3.559, 3.559, 3.559], "face": "(100)", "cells_in_the_ending": 1, "outer_planes_before_relaxing": "C, C at 0.9 Å, C at 1.8 Å, C at 2.7 Å", "hse06_gap_eV": 5.3, "r2scan_rvv10_gap_without_spin_orbit_coupling_eV": 4.34, "spin_orbit_coupling_included": false, "bare_ionisation_energy_eV": 6.67, "bare_electron_affinity_eV": 1.37}, "film": {"formula": "V3Sb", "space_group": "Pm-3n", "lattice_lengths_A": [4.899, 4.899, 4.899], "face": "(100)", "cells_in_the_ending": 1, "outer_planes_before_relaxing": "V, V₂Sb at 1.2 Å, V at 2.4 Å", "on_the_relaxed_bare_face": "each element's outermost atom lies at a depth of 0.0 Å for V and 0.9 Å for Sb", "note": "The lattice lengths are the unstrained crystal's, and the bare levels the strained film's.", "bare_work_function_eV": 3.66}, "fit": "1 cell of V₃Sb(100) on 4 of C(100), with [001] along [011], in 25.3 Å² and 92 atoms; the film is strained by +2.7% and +2.7% in the plane and −1.3% along its normal", "values": {"electron_barrier_eV": 3.62, "hole_barrier_eV": 1.69, "work_of_separation_J_per_m2": 5.04, "shortest_distance_across_A": 2.2, "interface_dipole_eV": -1.32}, "standard_errors": {}, "definitions": {"electron_barrier_eV": "The substrate's conduction edge less the Fermi level.", "hole_barrier_eV": "The Fermi level less the substrate's valence edge.", "work_of_separation_J_per_m2": "The energy to part the interface into two relaxed slabs, with the film still strained.", "shortest_distance_across_A": "The shortest distance between an atom of the substrate and one of the film.", "interface_dipole_eV": "How far joining raises the film's levels against the substrate's, from where a common vacuum level puts them."}, "search": ["the learned potential PET-MAD, with D3's dispersion, relaxed 32 placings of 2 pairs of endings, and has a work of separation of 4.58 J/m² for this one", "C ends, before relaxing and in one cell of its face, in C, C at 0.9 Å, C at 1.8 Å, C at 2.7 Å", "V₃Sb ends, before relaxing and in one cell of its face, in V, V₂Sb at 1.2 Å, V at 2.4 Å", "the far face of C, away from the interface, is capped with hydrogen, which the count of atoms includes"], "other_endings": [], "bonding": "shortest distance across 2.20 Å (V–C, the film's atom first); contacts within 1.17 times their covalent radii and 0.7 Å of both atoms' shortest: V–C 39.5 per nm² at 2.20–2.35 Å", "structure": {"cell_A": [[5.033, 0.0, 0.0], [0.0, 5.033, 0.0], [0.0, 0.0, 40.32]], "symbols": "C C C C C C C C C C C C C C C C H H C C C C C C C C C C C C C C C C H H C C C C C C C C C C C C C C C C H H C C C C C C C C C C C C C C C C H H V V Sb V V V Sb V V V Sb V V V Sb V V V Sb V", "substrate_atoms": 72, "positions_from_the_learned_potential_A": [[0.15, 1.26, 8.04], [5.03, 0.0, 8.88], [1.26, 0.0, 9.78], [1.26, 1.26, 10.66], [5.03, 1.26, 11.55], [0.0, 0.0, 12.43], [1.26, 0.0, 13.32], [1.26, 1.26, 14.21], [0.0, 1.26, 15.1], [0.0, 0.0, 15.99], [1.26, 0.0, 16.88], [1.27, 1.26, 17.77], [5.03, 1.26, 18.61], [5.03, 0.0, 19.44], [1.17, 5.03, 20.43], [0.85, 1.24, 21.28], [4.79, 1.26, 7.03], [1.15, 1.26, 7.79], [0.15, 3.78, 8.04], [5.03, 2.52, 8.88], [1.26, 2.52, 9.78], [1.26, 3.77, 10.66], [5.03, 3.77, 11.55], [0.0, 2.52, 12.43], [1.26, 2.52, 13.32], [1.26, 3.77, 14.21], [0.0, 3.77, 15.1], [0.0, 2.52, 15.99], [1.26, 2.52, 16.88], [1.27, 3.77, 17.77], [5.03, 3.77, 18.61], [5.03, 2.52, 19.48], [1.17, 2.52, 20.49], [0.85, 3.79, 21.28], [4.79, 3.78, 7.03], [1.15, 3.77, 7.79], [2.66, 1.26, 8.04], [2.51, 0.0, 8.88], [3.77, 0.0, 9.78], [3.78, 1.26, 10.66], [2.52, 1.26, 11.55], [2.52, 0.0, 12.43], [3.77, 0.0, 13.32], [3.77, 1.26, 14.21], [2.52, 1.26, 15.1], [2.52, 0.0, 15.99], [3.77, 0.0, 16.88], [3.77, 1.26, 17.77], [2.52, 1.26, 18.7], [2.52, 0.0, 19.59], [3.86, 0.0, 20.43], [4.18, 1.24, 21.28], [2.27, 1.26, 7.03], [3.67, 1.26, 7.79], [2.66, 3.78, 8.04], [2.51, 2.52, 8.88], [3.77, 2.52, 9.78], [3.78, 3.77, 10.66], [2.52, 3.77, 11.55], [2.52, 2.52, 12.43], [3.77, 2.52, 13.32], [3.77, 3.77, 14.21], [2.52, 3.77, 15.1], [2.52, 2.52, 15.99], [3.77, 2.52, 16.88], [3.77, 3.77, 17.77], [2.52, 3.77, 18.7], [2.52, 2.52, 19.65], [3.86, 2.52, 20.49], [4.17, 3.79, 21.28], [2.27, 3.78, 7.03], [3.67, 3.77, 7.79], [5.02, 3.67, 32.86], [5.01, 1.34, 32.87], [2.5, 2.5, 33.29], [2.52, 5.02, 31.95], [1.25, 2.51, 30.73], [3.78, 2.51, 30.74], [0.0, 5.02, 30.61], [2.52, 5.02, 29.5], [0.0, 3.74, 28.27], [5.03, 1.28, 28.27], [2.52, 2.51, 28.27], [2.52, 5.02, 27.08], [1.22, 2.51, 25.91], [3.82, 2.51, 25.91], [0.0, 5.03, 25.84], [2.52, 5.03, 24.63], [0.0, 3.91, 23.27], [5.03, 1.12, 23.27], [2.52, 2.51, 23.6], [2.53, 5.03, 22.3]], "relaxed_positions_A": [[0.15, 1.26, 8.04], [5.03, 0.0, 8.88], [1.26, 0.0, 9.78], [1.26, 1.26, 10.66], [5.03, 1.26, 11.55], [0.0, 0.0, 12.43], [1.26, 0.0, 13.32], [1.26, 1.26, 14.21], [0.0, 1.26, 15.1], [0.0, 0.0, 15.99], [1.26, 0.0, 16.88], [1.27, 1.26, 17.77], [5.03, 1.27, 18.62], [5.03, 0.0, 19.44], [1.16, 5.03, 20.43], [0.82, 1.24, 21.29], [4.79, 1.26, 7.03], [1.15, 1.26, 7.79], [0.15, 3.78, 8.04], [5.03, 2.52, 8.88], [1.26, 2.52, 9.78], [1.26, 3.77, 10.66], [5.03, 3.77, 11.55], [0.0, 2.52, 12.43], [1.26, 2.52, 13.32], [1.26, 3.77, 14.21], [0.0, 3.77, 15.1], [0.0, 2.52, 15.99], [1.26, 2.52, 16.88], [1.27, 3.77, 17.77], [5.03, 3.77, 18.62], [5.03, 2.52, 19.49], [1.16, 2.52, 20.5], [0.81, 3.79, 21.29], [4.79, 3.78, 7.03], [1.15, 3.77, 7.79], [2.66, 1.26, 8.04], [2.51, 0.0, 8.88], [3.77, 0.0, 9.78], [3.78, 1.26, 10.66], [2.52, 1.26, 11.55], [2.52, 0.0, 12.43], [3.77, 0.0, 13.32], [3.77, 1.26, 14.21], [2.52, 1.26, 15.1], [2.52, 0.0, 15.99], [3.77, 0.0, 16.88], [3.77, 1.26, 17.77], [2.52, 1.26, 18.71], [2.52, -0.0, 19.61], [3.87, -0.0, 20.43], [4.22, 1.23, 21.29], [2.27, 1.26, 7.03], [3.67, 1.26, 7.79], [2.66, 3.78, 8.04], [2.51, 2.52, 8.88], [3.77, 2.52, 9.78], [3.78, 3.77, 10.66], [2.52, 3.77, 11.55], [2.52, 2.52, 12.43], [3.77, 2.52, 13.32], [3.77, 3.77, 14.21], [2.52, 3.77, 15.1], [2.52, 2.52, 15.99], [3.77, 2.52, 16.88], [3.77, 3.77, 17.77], [2.52, 3.76, 18.71], [2.52, 2.51, 19.67], [3.87, 2.51, 20.5], [4.22, 3.79, 21.29], [2.27, 3.78, 7.03], [3.67, 3.77, 7.79], [5.02, 3.67, 32.91], [5.01, 1.34, 32.92], [2.5, 2.51, 33.34], [2.52, 5.03, 31.99], [1.25, 2.51, 30.77], [3.78, 2.51, 30.78], [0.0, 5.03, 30.66], [2.52, 5.03, 29.54], [0.0, 3.75, 28.32], [5.03, 1.28, 28.32], [2.52, 2.51, 28.32], [2.52, 5.03, 27.11], [1.23, 2.52, 25.94], [3.8, 2.52, 25.94], [0.0, 5.03, 25.89], [2.52, 5.03, 24.63], [0.0, 3.92, 23.33], [5.03, 1.11, 23.33], [2.52, 2.52, 23.61], [2.52, 5.03, 22.34]], "largest_force_eV_per_A": 0.184}, "notes_on_the_results": {"warnings": ["Alone, the slab of C has states deep in its gap, as a face that isn't fully reconstructed does. Its bare levels, the dipole and the work may therefore be far from a real surface's, and so may the line-up where the crystals hardly bond."]}, "run_times": ["structure search with the learned potential PET-MAD and D3 (92 atoms): 268 s on 16 vCPUs (AMD EPYC).", "r²SCAN+rVV10 potentials and edges of a bulk crystal in our DFT code (2 atoms): 7 s on 16 vCPUs (AMD EPYC).", "HSE06 band edges of a bulk crystal in our DFT code (2 atoms): 4 s on 16 vCPUs (AMD EPYC).", "r²SCAN+rVV10 relaxation of a slab in our DFT code, 3 runs (20 to 92 atoms): 73 to 562 s each on 16 vCPUs (Intel Xeon).", "r²SCAN+rVV10 single point of a slab in our DFT code, 3 runs (20 to 92 atoms): 31 to 199 s each on 16 vCPUs (Intel Xeon)."]}